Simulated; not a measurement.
{"series": "Ordered monolayers: R = 1H,1H,2H,2H-perfluorodecyl; bare Ag(111); 2.32 molecules per nm²", "what_changes": "the head", "about": "These values are gathered from the members' own records, and the series may have further members that aren't given here. A pair of members is compared in the methods that have both. The methods disagree on it if two put it in opposite orders, each by more than any stated margin, and it's otherwise too close to tell if one is within that margin. Signs are counted likewise. A percentage is null where the mean size is within the margin. Agreement between methods doesn't show that they're right.", "quantities": [{"quantity": "the energy of the equation, per molecule, in eV", "methods_and_checks": ["Plane-wave PAW DFT in VASP 6.6.1, at 0 K with no vibrations. rev-vdW-DF2 relaxed the structures, and r²SCAN+rVV10, optB88-vdW and BEEF-vdW are single points on those. These calculations missed our marks against measured monolayers, as their changes of work function are off by 69 to 87%, mostly too negative, and their energies are unchecked. A second, harder search of 55 random layers found a packing over 0.1 eV lower for 3 of them, by up to 0.3 eV (16%). It moved their changes of work function, which depend strongly on the packing, by about 0.14 eV (12%) on average, and by up to 1.6 eV."], "members": [{"member": "R–COOH → RCOO* + ½ H₂", "rev-vdW-DF2": -0.81, "r²SCAN+rVV10": -1.27, "optB88-vdW": -1.42, "BEEF-vdW": -0.67}, {"member": "R–C≡CH → RCC* + ½ H₂", "rev-vdW-DF2": -0.66, "r²SCAN+rVV10": -0.98, "optB88-vdW": -1.11, "BEEF-vdW": -0.47}, {"member": "R–NH₂ → RNH₂*", "rev-vdW-DF2": -1.25, "r²SCAN+rVV10": -1.54, "optB88-vdW": -1.73, "BEEF-vdW": -1.11}, {"member": "R–OH → RO* + ½ H₂", "rev-vdW-DF2": -0.41, "r²SCAN+rVV10": -0.77, "optB88-vdW": -0.94, "BEEF-vdW": -0.35}, {"member": "R–PO(OH)₂ → RPO₃* + H₂", "rev-vdW-DF2": -0.46, "r²SCAN+rVV10": -0.93, "optB88-vdW": -1.04, "BEEF-vdW": -0.35}, {"member": "R–PO(OH)₂ → RPO₃H* + ½ H₂", "rev-vdW-DF2": -1.63, "r²SCAN+rVV10": -2.07, "optB88-vdW": -2.23, "BEEF-vdW": -1.52}, {"member": "R–SH → RS* + ½ H₂", "rev-vdW-DF2": -1.38, "r²SCAN+rVV10": -1.72, "optB88-vdW": -1.84, "BEEF-vdW": -1.18}, {"member": "R–SO₃H → RSO₃* + ½ H₂", "rev-vdW-DF2": -1.37, "r²SCAN+rVV10": -1.83, "optB88-vdW": -1.94, "BEEF-vdW": -1.36}], "agreement": {"margin": 0.1, "all methods": {"on_each_member's_sign": {"agree": 8, "disagree": 0}, "on_each_pair's_order": {"agree": 24, "disagree": 0, "too_close_to_tell": 4}}, "r²SCAN+rVV10 against rev-vdW-DF2": {"on_each_member's_sign": {"agree": 8, "disagree": 0}, "on_each_pair's_order": {"agree": 25, "disagree": 0, "too_close_to_tell": 3}, "mean_difference": -0.393, "mean_absolute_difference_as_percent_of_the_mean_size": 39.4, "mean_absolute_difference_in_changes_between_members_as_percent_of_their_mean_size": 15.3}, "optB88-vdW against rev-vdW-DF2": {"on_each_member's_sign": {"agree": 8, "disagree": 0}, "on_each_pair's_order": {"agree": 25, "disagree": 0, "too_close_to_tell": 3}, "mean_difference": -0.535, "mean_absolute_difference_as_percent_of_the_mean_size": 53.7, "mean_absolute_difference_in_changes_between_members_as_percent_of_their_mean_size": 13.7}, "BEEF-vdW against rev-vdW-DF2": {"on_each_member's_sign": {"agree": 8, "disagree": 0}, "on_each_pair's_order": {"agree": 25, "disagree": 0, "too_close_to_tell": 3}, "mean_difference": 0.12, "mean_absolute_difference_as_percent_of_the_mean_size": 12.0, "mean_absolute_difference_in_changes_between_members_as_percent_of_their_mean_size": 13.4}}}, {"quantity": "the change of work function, in eV", "methods_and_checks": ["Plane-wave PAW DFT in VASP 6.6.1, at 0 K with no vibrations. rev-vdW-DF2 relaxed the structures, and r²SCAN+rVV10, optB88-vdW and BEEF-vdW are single points on those. These calculations missed our marks against measured monolayers, as their changes of work function are off by 69 to 87%, mostly too negative, and their energies are unchecked. A second, harder search of 55 random layers found a packing over 0.1 eV lower for 3 of them, by up to 0.3 eV (16%). It moved their changes of work function, which depend strongly on the packing, by about 0.14 eV (12%) on average, and by up to 1.6 eV."], "members": [{"member": "R–COOH → RCOO* + ½ H₂", "rev-vdW-DF2": 0.6, "r²SCAN+rVV10": 0.62, "optB88-vdW": 0.61, "BEEF-vdW": 0.74}, {"member": "R–C≡CH → RCC* + ½ H₂", "rev-vdW-DF2": 0.05, "r²SCAN+rVV10": 0.06, "optB88-vdW": 0.05, "BEEF-vdW": 0.19}, {"member": "R–NH₂ → RNH₂*", "rev-vdW-DF2": -0.94, "r²SCAN+rVV10": -0.93, "optB88-vdW": -0.9, "BEEF-vdW": -0.84}, {"member": "R–OH → RO* + ½ H₂", "rev-vdW-DF2": -0.08, "r²SCAN+rVV10": -0.03, "optB88-vdW": -0.1, "BEEF-vdW": 0.05}, {"member": "R–PO(OH)₂ → RPO₃* + H₂", "rev-vdW-DF2": 1.78, "r²SCAN+rVV10": 1.91, "optB88-vdW": 1.82, "BEEF-vdW": 2.0}, {"member": "R–PO(OH)₂ → RPO₃H* + ½ H₂", "rev-vdW-DF2": 0.79, "r²SCAN+rVV10": 0.82, "optB88-vdW": 0.81, "BEEF-vdW": 0.94}, {"member": "R–SH → RS* + ½ H₂", "rev-vdW-DF2": 0.27, "r²SCAN+rVV10": 0.33, "optB88-vdW": 0.3, "BEEF-vdW": 0.43}, {"member": "R–SO₃H → RSO₃* + ½ H₂", "rev-vdW-DF2": 0.82, "r²SCAN+rVV10": 0.84, "optB88-vdW": 0.84, "BEEF-vdW": 0.99}], "agreement": {"margin": 0.3, "all methods": {"on_each_member's_sign": {"agree": 5, "disagree": 0, "too_close_to_tell": 3}, "on_each_pair's_order": {"agree": 22, "disagree": 0, "too_close_to_tell": 6}}, "r²SCAN+rVV10 against rev-vdW-DF2": {"on_each_member's_sign": {"agree": 5, "disagree": 0, "too_close_to_tell": 3}, "on_each_pair's_order": {"agree": 22, "disagree": 0, "too_close_to_tell": 6}, "mean_difference": 0.0412, "mean_absolute_difference_as_percent_of_the_mean_size": 6.2, "mean_absolute_difference_in_changes_between_members_as_percent_of_their_mean_size": 4.6}, "optB88-vdW against rev-vdW-DF2": {"on_each_member's_sign": {"agree": 5, "disagree": 0, "too_close_to_tell": 3}, "on_each_pair's_order": {"agree": 23, "disagree": 0, "too_close_to_tell": 5}, "mean_difference": 0.0175, "mean_absolute_difference_as_percent_of_the_mean_size": 3.4, "mean_absolute_difference_in_changes_between_members_as_percent_of_their_mean_size": 2.6}, "BEEF-vdW against rev-vdW-DF2": {"on_each_member's_sign": {"agree": 5, "disagree": 0, "too_close_to_tell": 3}, "on_each_pair's_order": {"agree": 23, "disagree": 0, "too_close_to_tell": 5}, "mean_difference": 0.151, "mean_absolute_difference_as_percent_of_the_mean_size": 22.7, "mean_absolute_difference_in_changes_between_members_as_percent_of_their_mean_size": 4.3}}}]}